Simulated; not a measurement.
{"formula": "CsCmO2", "space_group": "P6_3/mmc", "property": "magnetic ordering temperature, exchange couplings and magnons", "method": {"name": "r²SCAN fit to collinear orders' energies, with a classical Monte Carlo", "program": "The DFT code and UppASD 6.0.2", "known_error": "Our tests had too few crystals with such spins to give its error."}, "notes": ["These values belong to the calculated collinear order, which may well not be the real one, and another order would have others.", "The couplings are from the energies of collinear orders, with the relaxed crystal held. 11 runs were made, in cells of up to 32 atoms. The k-meshes have 18 to 98 points.", "The Curie–Weiss temperature is much rougher than an ordering temperature, and can have the wrong sign where couplings compete.", "With the same couplings, quantum spins S would have mean-field and Curie–Weiss temperatures (S + 1)/S times as large as these classical ones.", "The remaining notes are on the crystal's structure and ground state.", "Nearly all the compounds of Cm from which the hull is built are copies of like elements' compounds, so a missing competing phase is likelier than usual.", "A non-collinear magnetic order, of which none was calculated, may be lower.", "The gap in r²SCAN is typically 20 to 30% too narrow, by our tests.", "With spin–orbit coupling a gap in r²SCAN is usually too narrow, so it needn't be nearer the real one than the gap without.", "r²SCAN can choose the wrong magnetic order, or give one to a crystal that really has none."], "caution": "Some of these results are doubtful; see the notes after them.", "structure": {"cell": {"a": 3.646, "c": 13.744}, "sites": [["Cs", "2c", "1/3", "2/3", 0.25], ["Cm", "2a", 0, 0, 0], ["O", "4f", "1/3", "2/3", 0.5849]], "relaxed_in": "r²SCAN", "starting_structure": "a guess, made by putting other elements into another crystal's structure, with its cell estimated from like compounds, by learned potentials and a fit to DFT's volumes"}, "values": {"neel_temperature_K": null}, "ground_state": {"method": "r²SCAN", "program": "dft", "energy_above_hull_meV_per_atom": 0, "magnetic_order": "antiferromagnetic"}, "notes_on_the_results": {"notes": ["Because of the f moments of Cm, none of the figures below is given as a value.", "They are fitted to E = −Σ J e·e over pairs of unit vectors, so a positive J favours parallel spins. There are 4 couplings, out to 7.3 Å, which take in those of longer bonds. Of the couplings, 1 is too small to tell from none, and taken as none. The fit misses the energies by 0.06 meV per spin, where those energies span 21 meV per spin. The spins are Cm 7.0 μB, by the orders' net moments. Spin–orbit coupling is left out, and the functional describes the f moments of Cm badly, so what follows may be far from the truth.", "The chief couplings in meV, each with the first atom's number of such neighbours and how their spins lie: Cm–Cm −5.24 (6 at 3.65 Å, 67% opposed), −0.08 (6 at 6.31 Å, 67% opposed), −0.06 (6 at 7.29 Å, parallel).", "All of one atom's couplings add up to: Cm +10.3 meV. In such a sum each counts as positive where it favours this order. In the model, parallel spins lie 21 meV per spin above this order, with the structure held.", "Cooled in UppASD, the model ends in a spiral or canted state, 2.5 meV per spin below this order. That gain is 33.0% of the cooled state's energy. In that state the Cm–Cm pairs at 3.65 Å that are parallel in this order have a mean cosine of −0.50, and the Cm–Cm pairs at 3.65 Å that are opposed in this order have a mean cosine of −0.50.", "In a classical Monte Carlo (UppASD) the cooled state orders at 18 K, against 59 K in mean field. That state isn't the collinear order that was calculated. In one direction its order has next to no stiffness, since its layers or chains are hardly coupled or since couplings cancel, and a lone layer or chain of such spins never quite orders. So the Monte Carlo's figure is only an estimate: the temperature at which the order spreads across the finite sample that was simulated, or across one of its layers. Whether and where the real crystal orders would depend on its anisotropy and on quantum fluctuations, which are left out. The Curie–Weiss temperature is −125 K for these classical spins."]}, "run_times": {"this_property": ["r²SCAN single point, 8 runs (spin-polarised): from 23 s (8 atoms, 98 k-points) to 4.8 min (32 atoms, 18 k-points) on 4 vCPUs (Intel Xeon), summing to 13 min.", "r²SCAN single point, 3 runs (32 atoms, 20 k-points, spin-polarised): 26 to 42 s each on 16 vCPUs (Intel Xeon), summing to 1.8 min.", "UppASD, classical Heisenberg Monte Carlo temperature scan with the model's ground state (4 spins and 36 couplings per cell, supercells of some thousands of spins): 46 s on 16 vCPUs (AMD EPYC).", "Together these used 94 vCPU-minutes."]}}